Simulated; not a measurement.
{"material": "Ca2Pd3Ge", "structure_type": "space group R-3m", "space_group": "R-3m (166)", "method": "Plane-wave PAW DFT, on a perfect, fully ordered crystal. r²SCAN, PBEsol and RPBE each relaxed it at 0 K within its space group, and searched its primitive cell for a lower electronic or magnetic state. Each keeps its own lattice. The main method is r²SCAN, whose lattice and moments any further method takes, with no such search. Spin–orbit coupling is left out unless it's named. The values are thermal means at 295 K over the interpolated bands' Fermi surface, of both spins. ρλ is the resistivity times the mean free path if every state has the same path, and at equal specularity and reflection a lower one usually means that walls and grain boundaries cost less. Its mean is that of the mean conductivity. The ballistic conductance is per area of the named plane. Sheets are counted in the double-zone scheme where the space group sticks bands together. These values have no lab check of their own.", "conventional_cell_by_method": {"r²SCAN": {"a_A": 5.6154, "c_A": 12.3122}, "PBEsol": {"a_A": 5.5655, "c_A": 12.2344}, "RPBE": {"a_A": 5.7322, "c_A": 12.5503}}, "primitive_cell_in_r²SCAN": {"vectors_A": [[2.8077, 1.621, 4.1041], [-2.8077, 1.621, 4.1041], [0.0, -3.242, 4.1041]], "fractional_sites": [["Ca", 0.3717, 0.3717, 0.3717], ["Ca", 0.6283, 0.6283, 0.6283], ["Pd", 0.0, 0.0, 0.5], ["Pd", 0.5, 0.0, 0.0], ["Pd", 0.0, 0.5, 0.0], ["Ge", 0.0, 0.0, 0.0]]}, "by_method": {"r²SCAN": {"rho_lambda_1e-16_ohm_m2": {"along a": 27.3, "along c": 13.8, "mean": 20.6}, "ballistic_conductance_1e15_S_m2": {"(0001)": 0.455, "(10-10)": 0.302, "(11-20)": 0.305, "(10-11)": 0.321, "mean over all planes": 0.365}, "area_of_both_spins_per_A2": 14.9, "mean_speed_1e5_m_s": 7.28, "states_per_eV_and_atom": 0.264}, "PBEsol": {"rho_lambda_1e-16_ohm_m2": {"along a": 26.1, "along c": 12.2, "mean": 18.9}, "ballistic_conductance_1e15_S_m2": {"(0001)": 0.511, "(10-10)": 0.321, "(11-20)": 0.324, "(10-11)": 0.345, "mean over all planes": 0.397}, "area_of_both_spins_per_A2": 16.2, "mean_speed_1e5_m_s": 6.95, "states_per_eV_and_atom": 0.293}, "RPBE": {"rho_lambda_1e-16_ohm_m2": {"along a": 27.7, "along c": 13.8, "mean": 20.8}, "ballistic_conductance_1e15_S_m2": {"(0001)": 0.453, "(10-10)": 0.298, "(11-20)": 0.301, "(10-11)": 0.317, "mean over all planes": 0.361}, "area_of_both_spins_per_A2": 14.7, "mean_speed_1e5_m_s": 6.85, "states_per_eV_and_atom": 0.291}, "r²SCAN with spin–orbit coupling": {"rho_lambda_1e-16_ohm_m2": {"along a": 27.5, "along c": 13.9, "mean": 20.7}, "ballistic_conductance_1e15_S_m2": {"(0001)": 0.453, "(10-10)": 0.3, "(11-20)": 0.303, "(10-11)": 0.319, "mean over all planes": 0.362}, "area_of_both_spins_per_A2": 14.8, "mean_speed_1e5_m_s": 7.21, "states_per_eV_and_atom": 0.266}, "LAK": {"rho_lambda_1e-16_ohm_m2": {"along a": 32.9, "along c": 16.8, "mean": 25.0}, "ballistic_conductance_1e15_S_m2": {"(0001)": 0.372, "(10-10)": 0.25, "(11-20)": 0.252, "(10-11)": 0.265, "mean over all planes": 0.3}, "area_of_both_spins_per_A2": 12.2, "mean_speed_1e5_m_s": 7.28, "states_per_eV_and_atom": 0.216}, "TASK": {"rho_lambda_1e-16_ohm_m2": {"along a": 25.5, "along c": 14.4, "mean": 20.3}, "ballistic_conductance_1e15_S_m2": {"(0001)": 0.44, "(10-10)": 0.315, "(11-20)": 0.318, "(10-11)": 0.332, "mean over all planes": 0.369}, "area_of_both_spins_per_A2": 15.0, "mean_speed_1e5_m_s": 7.77, "states_per_eV_and_atom": 0.251}, "HSE06": {"rho_lambda_1e-16_ohm_m2": {"along a": 34.6, "along c": 17.9, "mean": 26.4}, "ballistic_conductance_1e15_S_m2": {"(0001)": 0.35, "(10-10)": 0.238, "(11-20)": 0.239, "(10-11)": 0.252, "mean over all planes": 0.284}, "area_of_both_spins_per_A2": 11.6, "mean_speed_1e5_m_s": 8.58, "states_per_eV_and_atom": 0.169}}, "mean_rho_lambda": {"range_across_methods_as_percent_of_their_mean": 34.0, "over_copper's_in_the_same_functional": {"r²SCAN": 3.13, "PBEsol": 2.9, "RPBE": 3.0, "r²SCAN with spin–orbit coupling": 3.15, "LAK": 3.79, "TASK": 3.09, "HSE06": 4.01}}, "sheets_in_r²SCAN_at_0_K_with_at_least_1_percent_of_the_area": [{"copies": 1, "form": "closed, around holes", "percent_of_the_area": 40.0, "mean_speed_1e5_m_s": 6.34}, {"copies": 3, "form": "closed, around electrons", "percent_of_the_area": 53.0, "mean_speed_1e5_m_s": 8.34}, {"copies": 3, "form": "closed, around electrons", "percent_of_the_area": 7.0, "mean_speed_1e5_m_s": 4.41}], "percent_of_the_projected_states_within_0.1_eV_of_the_Fermi_level_in_r²SCAN": {"Ca s": 12, "Ca p": 3, "Ca d": 9, "Pd s": 19, "Pd p": 8, "Pd d": 28, "Ge s": 5, "Ge p": 16}, "run_times": ["r²SCAN relaxation of the crystal, with a search for lower electronic states, in the DFT code (6 atoms): 188 s on 32 vCPUs (Intel Xeon).", "PBEsol relaxation of the crystal, with a search for lower electronic states, in the DFT code (6 atoms): 39 s on 32 vCPUs (AMD EPYC).", "RPBE relaxation of the crystal, with a search for lower electronic states, in the DFT code (6 atoms): 121 s on 32 vCPUs (Intel Xeon).", "r²SCAN Fermi surface, in the DFT code (6 atoms): 13 s on 16 vCPUs (AMD EPYC 9R45).", "PBEsol Fermi surface, in the DFT code (6 atoms): 13 s on 16 vCPUs (AMD EPYC).", "RPBE Fermi surface, in the DFT code (6 atoms): 25 s on 16 vCPUs (Intel Xeon).", "r²SCAN with spin–orbit coupling Fermi surface, in the DFT code (6 atoms): 52 s on 16 vCPUs (Intel Xeon).", "LAK Fermi surface, in the DFT code (6 atoms): 29 s on 16 vCPUs (AMD EPYC 9755).", "TASK Fermi surface, in the DFT code (6 atoms): 38 s on 16 vCPUs (AMD EPYC 9755).", "HSE06 Fermi surface, in the DFT code (6 atoms): 43 s on 16 vCPUs (Intel Xeon)."]}